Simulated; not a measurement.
{"material": "P4₂/mnm MgH₂(101) on P6₃mc PbI₂(0001) [4H polytype]", "family": "junctions of semiconductors and insulators", "design": {"substrate": "PbI2", "film": "MgH2", "fit": 1}, "method": "One abrupt interface between two stoichiometric slabs in vacuum, at 0 K, with the film strained to the substrate. Indices are on the axes of each space group's standard setting. Each crystal was relaxed beforehand in r²SCAN+rVV10 in VASP. The learned potential PET-MAD ranked its faces and endings, and with D3 chose the arrangement, and but for magnetic metals and some other magnets set the film's thinning and inner displacements and each slab's far face, which DFT holds as they are. r²SCAN+rVV10 in our DFT code (PAW, 480 eV, dipole correction) relaxed up to 6 Å on each side of the interface, and the same atoms of each slab alone, for up to three pairs of endings. The values are those of the pair with the highest work of separation less the cost of its two cuts, which is the potential's less what the bare slabs gain in DFT. Band edges are those of the unstrained bulk crystals in HSE06, plus any spin–orbit shift, lined up by the atoms' potentials in each slab's middle, and followed to the interface along any field there. The spin–orbit shifts of PbI₂ are HSE06's own, on that build. They're how far the whole zone's edges move, against the mean potential, when the coupling is turned on.", "check_against_measurements": {"summary": "The valence offsets were compared with published measurements on 103 pairs, whatever face was measured, and the conduction offsets on 40, many of them derived from measured gaps. They were 0.91 and 0.93 eV off (root mean square). Half of the valence offsets were within 0.38 eV, but 19 missed by over 1 eV, and the worst by 3.9 eV. Sorted afterwards, those with a face that is said to be made neutral by a partly filled plane, or with a warning of a field, did no better than predicting no change, and those with a gap of over 6 eV were about 1.2 eV off. The work and the dipole are unchecked. About a fifth of the library was added after this comparison: most of its magnets, ordered alloys and semimetals, every crystal of over 24 atoms, and those with Pr, Nd or a noble gas.", "properties": {"valence offset": {"bar": "missed, with a mean error in a change of 0.92 eV, against a bar of 0.35 and 1.76 for predicting no change", "least_change_taken_as_resolved": "0.95 eV"}, "conduction offset": {"bar": "missed, with a mean error in a change of 0.70 eV, against a bar of 0.35 and 1.42 for predicting no change", "least_change_taken_as_resolved": "0.95 eV"}}}, "warnings": ["Nothing tests how far the two crystals would react in time, or whether this interface could be grown. Other faces, endings or oxygen contents can give very different values."], "caution": "Some of these results are doubtful; see the notes after them.", "substrate": {"formula": "PbI2", "space_group": "P6_3mc", "lattice_lengths_A": [4.57, 4.57, 14.122], "face": "(0001)", "cells_in_the_ending": 1, "outer_planes_before_relaxing": "I, Pb at 1.9 Å", "on_the_relaxed_bare_face": "each element's outermost atom lies at a depth of 0.0 Å for I and 1.9 Å for Pb", "hse06_gap_eV": 2.05, "r2scan_rvv10_gap_without_spin_orbit_coupling_eV": 2.59, "spin_orbit_coupling_included": true, "bare_ionisation_energy_eV": 6.45, "bare_electron_affinity_eV": 4.4}, "film": {"formula": "MgH2", "space_group": "P4_2/mnm", "lattice_lengths_A": [4.468, 4.468, 2.988], "face": "(101)", "cells_in_the_ending": 1, "outer_planes_before_relaxing": "H₂, Mg₂ at 0.8 Å, H₂ at 1.5 Å, H₂ at 2.5 Å", "on_the_relaxed_bare_face": "each element's outermost atom lies at a depth of 0.0 Å for H and 0.8 Å for Mg", "note": "The lattice lengths are the unstrained crystal's, and the bare levels the strained film's.", "hse06_gap_eV": 4.86, "r2scan_rvv10_gap_without_spin_orbit_coupling_eV": 4.37, "spin_orbit_coupling_included": false, "bare_ionisation_energy_eV": 6.71, "bare_electron_affinity_eV": 1.85}, "fit": "3 cells of MgH₂(101) on 4 of PbI₂(0001), with [010] along [11-20], in 72.3 Å² and 192 atoms; the film is strained by +2.3% and −1.8% in the plane and −0.1% along its normal", "values": {"valence_offset_eV": -0.11, "conduction_offset_eV": 2.71, "work_of_separation_J_per_m2": 0.16, "shortest_distance_across_A": 3.01, "interface_dipole_eV": 0.15, "alignment": "between types I and II, as the two valence edges are nearly level"}, "standard_errors": {}, "definitions": {"valence_offset_eV": "The film's valence edge less the substrate's.", "conduction_offset_eV": "The film's conduction edge less the substrate's.", "work_of_separation_J_per_m2": "The energy to part the interface into two relaxed slabs, with the film still strained.", "shortest_distance_across_A": "The shortest distance between an atom of the substrate and one of the film.", "interface_dipole_eV": "How far joining raises the film's levels against the substrate's, from where a common vacuum level puts them."}, "search": ["the learned potential PET-MAD, with D3's dispersion, relaxed 32 placings, and has a work of separation of 0.21 J/m² for this one", "PbI₂ ends, before relaxing and in one cell of its face, in I, Pb at 1.9 Å", "MgH₂ ends, before relaxing and in one cell of its face, in H₂, Mg₂ at 0.8 Å, H₂ at 1.5 Å, H₂ at 2.5 Å", "this PbI₂ is the 4H polytype, with four planes of anions to a repeat"], "other_endings": [], "bonding": "shortest distance across 3.01 Å (H–I, the film's atom first); contacts within 1.17 times their covalent radii and 0.7 Å of both atoms' shortest: none", "structure": {"cell_A": [[4.57, 0.0, 0.0], [0.0, 15.83, 0.0], [0.0, 0.0, 60.48]], "symbols": "I Pb I I Pb I I Pb I I Pb I I Pb I I Pb I I Pb I I Pb I I Pb I I Pb I I Pb I I Pb I I Pb I I Pb I I Pb I I Pb I H H Mg Mg H H H H Mg Mg H H H H Mg Mg H H H H Mg Mg H H H H Mg Mg H H H H Mg Mg H H H H Mg Mg H H H H Mg Mg H H H H Mg Mg H H H H Mg Mg H H H H Mg Mg H H H H Mg Mg H H H H Mg Mg H H H H Mg Mg H H H H Mg Mg H H H H Mg Mg H H H H Mg Mg H H H H Mg Mg H H H H Mg Mg H H H H Mg Mg H H H H Mg Mg H H H H Mg Mg H H H H Mg Mg H H H H Mg Mg H H", "substrate_atoms": 48, "positions_from_the_learned_potential_A": [[4.57, 2.63, 7.06], [2.28, 1.31, 8.95], [4.57, 15.83, 10.82], [2.28, 1.32, 14.15], [-0.0, 2.64, 16.04], [0.0, 0.0, 17.92], [-0.0, 2.64, 21.21], [2.28, 1.32, 23.1], [0.0, 0.0, 24.98], [2.22, 1.32, 28.21], [4.5, 2.72, 30.01], [4.53, 0.15, 32.1], [2.28, 6.59, 7.06], [4.57, 5.27, 8.95], [2.28, 3.95, 10.82], [4.57, 5.28, 14.15], [2.28, 6.6, 16.04], [2.28, 3.96, 17.92], [2.28, 6.6, 21.21], [4.57, 5.28, 23.1], [2.28, 3.96, 24.98], [4.5, 5.43, 28.31], [2.23, 6.71, 30.22], [2.2, 3.98, 31.89], [4.57, 10.55, 7.06], [2.28, 9.23, 8.95], [4.57, 7.91, 10.82], [2.28, 9.23, 14.15], [-0.0, 10.55, 16.04], [-0.0, 7.92, 17.92], [-0.0, 10.55, 21.21], [2.28, 9.23, 23.1], [-0.0, 7.92, 24.98], [2.28, 9.26, 28.23], [4.54, 10.64, 30.02], [4.49, 8.08, 32.11], [2.28, 14.51, 7.06], [4.57, 13.19, 8.95], [2.28, 11.87, 10.82], [-0.0, 13.19, 14.15], [2.28, 14.51, 16.04], [2.28, 11.87, 17.92], [2.28, 14.51, 21.21], [-0.0, 13.19, 23.1], [2.28, 11.87, 24.98], [4.54, 13.34, 28.31], [2.24, 14.62, 30.21], [2.3, 11.91, 31.9], [0.17, 8.01, 53.42], [4.16, 10.65, 53.42], [3.48, 12.15, 52.61], [0.85, 9.51, 52.61], [1.87, 11.15, 51.99], [2.46, 8.51, 51.99], [0.16, 9.67, 50.85], [4.17, 12.31, 50.85], [3.28, 8.62, 50.19], [1.05, 11.25, 50.19], [1.88, 12.83, 49.44], [2.45, 10.19, 49.44], [0.18, 11.35, 48.44], [4.15, 8.71, 48.44], [3.31, 10.3, 47.71], [1.02, 12.94, 47.71], [1.9, 9.21, 46.96], [2.43, 11.85, 46.96], [0.15, 13.02, 45.99], [4.18, 10.38, 45.98], [3.31, 11.93, 45.23], [1.02, 9.29, 45.23], [1.9, 10.84, 44.48], [2.43, 8.2, 44.48], [0.15, 9.37, 43.5], [4.18, 12.01, 43.5], [3.31, 8.28, 42.75], [1.02, 10.92, 42.75], [1.9, 12.47, 42.0], [2.43, 9.83, 42.0], [0.15, 11.0, 41.02], [4.18, 8.36, 41.02], [3.31, 9.91, 40.27], [1.02, 12.55, 40.27], [1.86, 8.86, 39.55], [2.47, 11.5, 39.57], [0.18, 12.65, 38.54], [4.14, 10.0, 38.54], [3.32, 11.59, 37.81], [0.99, 8.94, 37.8], [1.84, 10.54, 37.17], [2.49, 13.22, 37.2], [0.15, 9.05, 35.99], [4.09, 11.68, 36.02], [3.13, 13.35, 35.42], [1.14, 10.69, 35.41], [1.77, 12.26, 34.81], [2.39, 9.59, 34.57], [0.17, 2.74, 53.42], [4.16, 5.37, 53.42], [3.48, 6.87, 52.61], [0.85, 4.23, 52.61], [1.87, 5.87, 51.99], [2.46, 3.23, 51.99], [0.16, 4.39, 50.85], [4.17, 7.03, 50.85], [3.28, 3.34, 50.19], [1.05, 5.98, 50.19], [1.88, 7.55, 49.44], [2.45, 4.91, 49.44], [0.18, 6.07, 48.44], [4.15, 3.44, 48.44], [3.31, 5.02, 47.71], [1.02, 7.66, 47.71], [1.9, 3.93, 46.96], [2.43, 6.57, 46.96], [0.15, 7.74, 45.99], [4.18, 5.1, 45.98], [3.31, 6.65, 45.23], [1.02, 4.01, 45.23], [1.9, 5.56, 44.48], [2.43, 2.92, 44.48], [0.15, 4.1, 43.5], [4.18, 6.73, 43.5], [3.31, 3.0, 42.75], [1.02, 5.64, 42.75], [1.9, 7.19, 42.0], [2.43, 4.55, 42.0], [0.15, 5.73, 41.02], [4.18, 3.08, 41.02], [3.31, 4.64, 40.27], [1.02, 7.28, 40.27], [1.86, 3.59, 39.56], [2.48, 6.24, 39.56], [0.17, 7.37, 38.54], [4.15, 4.73, 38.54], [3.33, 6.33, 37.79], [1.01, 3.68, 37.81], [1.84, 5.31, 37.21], [2.45, 7.91, 37.1], [0.24, 3.77, 36.03], [4.17, 6.44, 36.0], [3.14, 8.06, 35.31], [1.2, 5.44, 35.43], [1.91, 6.89, 34.55], [2.55, 4.35, 34.82], [0.17, 13.29, 53.42], [4.16, 0.1, 53.42], [3.48, 1.59, 52.61], [0.85, 14.79, 52.61], [1.87, 0.59, 51.99], [2.46, 13.78, 51.99], [0.16, 14.95, 50.85], [4.17, 1.76, 50.85], [3.28, 13.89, 50.19], [1.05, 0.7, 50.19], [1.88, 2.27, 49.44], [2.45, 15.47, 49.44], [0.18, 0.8, 48.44], [4.15, 13.99, 48.44], [3.31, 15.57, 47.71], [1.02, 2.38, 47.71], [1.9, 14.48, 46.96], [2.43, 1.29, 46.96], [0.15, 2.46, 45.99], [4.18, 15.65, 45.98], [3.31, 1.37, 45.23], [1.02, 14.57, 45.23], [1.9, 0.28, 44.48], [2.43, 13.48, 44.48], [0.15, 14.65, 43.5], [4.18, 1.45, 43.5], [3.31, 13.56, 42.75], [1.02, 0.37, 42.75], [1.9, 1.91, 42.0], [2.43, 15.11, 42.0], [0.15, 0.45, 41.02], [4.18, 13.64, 41.02], [3.31, 15.19, 40.27], [1.02, 2.0, 40.27], [1.85, 14.15, 39.56], [2.47, 0.94, 39.55], [0.18, 2.09, 38.54], [4.16, 15.29, 38.54], [3.34, 1.02, 37.8], [1.0, 14.24, 37.79], [1.88, 15.82, 37.09], [2.49, 2.62, 37.17], [0.17, 14.34, 36.0], [4.19, 1.15, 36.0], [3.2, 2.78, 35.42], [1.19, 0.15, 35.3], [1.94, 1.68, 34.57], [2.43, 14.8, 34.54]], "relaxed_positions_A": [[4.57, 2.63, 7.06], [2.28, 1.31, 8.95], [4.57, 15.83, 10.82], [2.28, 1.32, 14.15], [0.0, 2.64, 16.04], [0.0, 0.0, 17.92], [0.0, 2.64, 21.21], [2.28, 1.32, 23.1], [0.0, 0.0, 24.98], [2.21, 1.33, 28.15], [4.51, 2.7, 29.96], [4.54, 0.12, 32.01], [2.28, 6.59, 7.06], [4.57, 5.27, 8.95], [2.28, 3.95, 10.82], [4.57, 5.28, 14.15], [2.28, 6.6, 16.04], [2.28, 3.96, 17.92], [2.28, 6.6, 21.21], [4.57, 5.28, 23.1], [2.28, 3.96, 24.98], [4.51, 5.41, 28.25], [2.24, 6.7, 30.16], [2.19, 3.98, 31.82], [4.57, 10.55, 7.06], [2.28, 9.23, 8.95], [4.57, 7.91, 10.82], [2.28, 9.23, 14.15], [0.0, 10.55, 16.04], [0.0, 7.92, 17.92], [0.0, 10.55, 21.21], [2.28, 9.23, 23.1], [0.0, 7.92, 24.98], [2.31, 9.25, 28.15], [4.56, 10.61, 29.98], [4.51, 8.04, 32.03], [2.28, 14.51, 7.06], [4.57, 13.19, 8.95], [2.28, 11.87, 10.82], [0.0, 13.19, 14.15], [2.28, 14.51, 16.04], [2.28, 11.87, 17.92], [2.28, 14.51, 21.21], [0.0, 13.19, 23.1], [2.28, 11.87, 24.98], [4.55, 13.31, 28.24], [2.25, 14.6, 30.15], [2.33, 11.9, 31.84], [0.17, 8.03, 53.48], [4.16, 10.67, 53.48], [3.48, 12.17, 52.68], [0.85, 9.53, 52.68], [1.87, 11.17, 52.05], [2.46, 8.53, 52.05], [0.17, 9.69, 50.92], [4.17, 12.33, 50.91], [3.28, 8.64, 50.25], [1.05, 11.28, 50.25], [1.88, 12.85, 49.51], [2.45, 10.21, 49.51], [0.18, 11.37, 48.51], [4.15, 8.73, 48.51], [3.31, 10.32, 47.78], [1.02, 12.96, 47.78], [1.9, 9.23, 47.03], [2.44, 11.87, 47.03], [0.15, 13.04, 46.05], [4.18, 10.4, 46.05], [3.31, 11.95, 45.3], [1.02, 9.31, 45.3], [1.9, 10.86, 44.55], [2.44, 8.22, 44.55], [0.15, 9.39, 43.57], [4.18, 12.03, 43.57], [3.31, 8.3, 42.82], [1.02, 10.94, 42.82], [1.9, 12.49, 42.07], [2.44, 9.85, 42.07], [0.15, 11.02, 41.09], [4.18, 8.38, 41.09], [3.31, 9.93, 40.34], [1.02, 12.57, 40.34], [1.87, 8.87, 39.59], [2.45, 11.51, 39.6], [0.17, 12.66, 38.59], [4.15, 10.02, 38.59], [3.32, 11.59, 37.86], [0.99, 8.95, 37.85], [1.86, 10.53, 37.2], [2.46, 13.19, 37.22], [0.15, 9.05, 36.04], [4.09, 11.67, 36.05], [3.12, 13.35, 35.46], [1.14, 10.7, 35.45], [1.79, 12.25, 34.79], [2.38, 9.58, 34.6], [0.17, 2.76, 53.48], [4.16, 5.39, 53.48], [3.48, 6.89, 52.68], [0.85, 4.25, 52.68], [1.87, 5.89, 52.05], [2.46, 3.25, 52.05], [0.17, 4.42, 50.92], [4.17, 7.06, 50.91], [3.28, 3.36, 50.25], [1.05, 6.0, 50.25], [1.88, 7.57, 49.51], [2.45, 4.94, 49.51], [0.18, 6.1, 48.51], [4.15, 3.46, 48.51], [3.31, 5.04, 47.78], [1.02, 7.68, 47.78], [1.9, 3.95, 47.03], [2.44, 6.59, 47.03], [0.15, 7.76, 46.05], [4.18, 5.12, 46.05], [3.31, 6.67, 45.3], [1.02, 4.04, 45.3], [1.9, 5.58, 44.55], [2.44, 2.95, 44.55], [0.15, 4.12, 43.57], [4.18, 6.75, 43.57], [3.31, 3.03, 42.82], [1.02, 5.67, 42.82], [1.9, 7.21, 42.07], [2.44, 4.58, 42.07], [0.15, 5.75, 41.09], [4.18, 3.11, 41.09], [3.31, 4.66, 40.34], [1.02, 7.3, 40.34], [1.87, 3.59, 39.6], [2.46, 6.24, 39.6], [0.16, 7.39, 38.59], [4.16, 4.74, 38.59], [3.34, 6.33, 37.85], [1.01, 3.68, 37.86], [1.87, 5.28, 37.23], [2.43, 7.89, 37.14], [0.23, 3.76, 36.05], [4.16, 6.42, 36.04], [3.14, 8.07, 35.37], [1.2, 5.44, 35.46], [1.91, 6.89, 34.58], [2.53, 4.33, 34.8], [0.17, 13.31, 53.48], [4.16, 0.12, 53.48], [3.48, 1.62, 52.68], [0.85, 14.81, 52.68], [1.87, 0.61, 52.05], [2.46, 13.81, 52.05], [0.17, 14.97, 50.92], [4.17, 1.78, 50.91], [3.28, 13.91, 50.25], [1.05, 0.72, 50.25], [1.88, 2.3, 49.51], [2.45, 15.49, 49.51], [0.18, 0.82, 48.51], [4.15, 14.01, 48.51], [3.31, 15.59, 47.78], [1.02, 2.41, 47.78], [1.9, 14.5, 47.03], [2.44, 1.31, 47.03], [0.15, 2.49, 46.05], [4.18, 15.67, 46.05], [3.31, 1.4, 45.3], [1.02, 14.59, 45.3], [1.9, 0.31, 44.55], [2.44, 13.5, 44.55], [0.15, 14.67, 43.57], [4.18, 1.48, 43.57], [3.31, 13.58, 42.82], [1.02, 0.39, 42.82], [1.9, 1.94, 42.07], [2.44, 15.13, 42.07], [0.15, 0.47, 41.09], [4.18, 13.66, 41.09], [3.31, 15.21, 40.34], [1.02, 2.02, 40.34], [1.87, 14.15, 39.6], [2.46, 0.95, 39.59], [0.18, 2.1, 38.59], [4.17, 15.3, 38.6], [3.34, 1.03, 37.85], [0.99, 14.24, 37.85], [1.9, 15.8, 37.14], [2.47, 2.61, 37.2], [0.17, 14.34, 36.04], [4.18, 1.14, 36.04], [3.18, 2.78, 35.46], [1.19, 0.15, 35.37], [1.95, 1.66, 34.61], [2.42, 14.81, 34.58]], "largest_force_eV_per_A": 0.034}, "notes_on_the_results": {"warnings": ["The comparison with measurements had no search of the whole zone, and took every spin–orbit shift from r²SCAN, so it doesn't test how the edges of PbI₂ are found here."]}, "run_times": ["structure search with the learned potential PET-MAD and D3 (192 atoms): 446 s on 16 vCPUs (AMD EPYC).", "r²SCAN+rVV10 potentials and edges of a bulk crystal in our DFT code, 2 runs (6 atoms): 4 to 5 s each on 16 vCPUs (AMD EPYC).", "HSE06 band edges of a bulk crystal in our DFT code, 2 runs (6 atoms): 4 to 16 s each on 16 vCPUs (AMD EPYC).", "r²SCAN+rVV10 relaxation of a slab in our DFT code, 3 runs (48 to 192 atoms): 35 to 344 s each on 16 vCPUs (AMD EPYC).", "r²SCAN+rVV10 single point of a slab in our DFT code, 3 runs (48 to 192 atoms): 38 to 371 s each on 16 vCPUs (AMD EPYC, Intel Xeon).", "HSE06 band edges of PbI₂, at listed points and over the zone, in our DFT code (6 atoms): 19 s on 16 vCPUs (Intel Xeon).", "HSE06 band edges of PbI₂ over the zone, without and with spin–orbit coupling, each started from r²SCAN, in our DFT code (6 atoms): 486 s on 16 vCPUs (Intel Xeon).", "HSE06 band edges of MgH₂, at listed points and over the zone, in our DFT code (6 atoms): 6 s on 16 vCPUs (AMD EPYC)."]}